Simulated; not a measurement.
{"series": "Pairs of Zr on a site of Al with a defect on a site of Al in wurtzite AlN, at the charge -1", "what_changes": "the partner", "about": "These values are gathered from the members' own records, and the series may have further members that aren't given here. A pair of members is compared in the methods that have both. The methods disagree on it if two put it in opposite orders, each by more than any stated margin, and it's otherwise too close to tell if one is within that margin. Signs are counted likewise. A percentage is null where the mean size is within the margin. Agreement between methods doesn't show that they're right.", "quantities": [{"quantity": "the relaxation volume with the Fermi level tied to the valence band's edge, in Å³", "methods_and_checks": ["Plane-wave PAW DFT, from supercells' stresses, with each method on its own lattice. Against measurements, and as a share of their mean size, HSE06 missed the volumes of 12 dopants in Si, Ge, GaAs and diamond by 20% on average, the pressure shifts of 16 levels in Si, Ge, GaAs and InP by 19%, and the traceless dipoles of 6 defects in Si and diamond by 26%, with every clear sign right. Most of those levels' shifts are largely the band's own. No other host was checked, and so no oxide or nitride."], "members": [{"member": "B on a site of Al", "HSE06": 4.6, "DD-r²SCAN": 5.0, "r²SCAN": 4.9}, {"member": "Be on a site of Al", "HSE06": 5.2, "DD-r²SCAN": 5.7, "r²SCAN": 5.5}, {"member": "Ca on a site of Al", "HSE06": 21.9, "DD-r²SCAN": 22.1, "r²SCAN": 22.1}, {"member": "Ge on a site of Al", "HSE06": 16.1, "DD-r²SCAN": 16.2, "r²SCAN": 16.4}, {"member": "Hf on a site of Al", "HSE06": 18.5, "DD-r²SCAN": 18.9, "r²SCAN": 18.7}, {"member": "Mg on a site of Al", "HSE06": 14.1, "DD-r²SCAN": 14.3, "r²SCAN": 14.2, "HSEsol": 13.5}, {"member": "Sc on a site of Al", "HSE06": 17.3, "DD-r²SCAN": 17.7, "r²SCAN": 17.6}, {"member": "Ti on a site of Al", "HSE06": 14.0, "DD-r²SCAN": 14.6, "r²SCAN": 14.3}, {"member": "Y on a site of Al", "HSE06": 22.7, "DD-r²SCAN": 23.1, "r²SCAN": 23.2}, {"member": "Zn on a site of Al", "HSE06": 13.3, "DD-r²SCAN": 13.4, "r²SCAN": 13.2}, {"member": "Zr on a site of Al", "HSE06": 18.7, "DD-r²SCAN": 19.3, "r²SCAN": 19.3}, {"member": "a vacancy of Al", "HSE06": 10.2, "DD-r²SCAN": 10.3, "r²SCAN": 10.1}], "agreement": {"margin": 0.7, "all methods": {"on_each_member's_sign": {"agree": 12, "disagree": 0}, "on_each_pair's_order": {"agree": 62, "disagree": 0, "too_close_to_tell": 4}}, "DD-r²SCAN against HSE06": {"on_each_member's_sign": {"agree": 12, "disagree": 0}, "on_each_pair's_order": {"agree": 62, "disagree": 0, "too_close_to_tell": 4}, "mean_difference": 0.333, "mean_absolute_difference_as_percent_of_the_mean_size": 2.3, "mean_absolute_difference_in_changes_between_members_as_percent_of_their_mean_size": 3.2}, "r²SCAN against HSE06": {"on_each_member's_sign": {"agree": 12, "disagree": 0}, "on_each_pair's_order": {"agree": 62, "disagree": 0, "too_close_to_tell": 4}, "mean_difference": 0.242, "mean_absolute_difference_as_percent_of_the_mean_size": 1.9, "mean_absolute_difference_in_changes_between_members_as_percent_of_their_mean_size": 3.4}}}]}